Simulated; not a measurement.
{"property": "nucleation of a metal on a surface: a small cluster, flat against heaped", "metal": "Mg", "atoms": 6, "substrate": "bare monoclinic HfO₂(-111)", "series": ["Mg clusters on bare monoclinic HfO₂(-111), by the number of atoms", "Clusters of 6 atoms on bare monoclinic HfO₂(-111), by the metal", "Clusters of 6 Mg atoms, by the substrate"], "slab": "The slab was cut from the bulk crystal, with 3 trilayers, of which the lowest is held. Its back is bare and relaxed. Its cell has 108 atoms.", "method": "Plane-wave PAW DFT, with a dipole correction, a 2×2 k-mesh and 0.03 eV of Gaussian smearing, from which the energies are extrapolated to none. r²SCAN+rVV10 (cutoff 570 eV) chose the structures. PBEsol (510 eV) and rev-vdW-DF2 (510 eV) relaxed those again wherever they give a value, with no wider search. All are on r²SCAN+rVV10's lattice. HSE06+D3(BJ) (510 eV) gives single points on r²SCAN+rVV10's structures. In the DFT code each final energy had a search for lower electronic states with collinear spins, which doesn't try every magnetic order. There is no spin–orbit, zero-point or thermal term, and no vibrations were calculated. The free atom is in each method's lowest state, which needn't be the real atom's.", "search": "The learned potentials PET-MAD-S v1.6.0 and PET-OMat-S v1.0.0 (with D3) and a third one relaxed 490 random, grown and altered starts, and any that split or came within 4.3 Å of its periodic image was dropped. r²SCAN+rVV10 at 450 eV on a 1×1 k-mesh shifted off Γ began to relax 25 of their low structures, and went on with 9, of which 3 had the full settings. A potential also chose some of the relaxations' steps, but every structure here ends on DFT's own forces (at most 0.06 eV/Å, or 0.08 in the other relaxed methods).", "definitions": "A cluster is heaped if an atom sits on top of others, or stands over 1.2 Å above one and clearly further from the slab, so an upright one counts. Any other is called flat, and can be tilted, puckered or even three-dimensional. Either may be a saddle. One under which a bond of the slab has parted counts apart, as reacted. Reactions, alloying and defects weren't searched for. But for their difference, the energies are of the lower of flat and heaped, and a positive binding is a gain.", "known_errors": "This method missed our own marks against measurements. In r²SCAN+rVV10, dimers' binding on metals had a median error of 47% (0.09 eV; always guessing the measured median gives 34%), too strong in 6 of 14, with the right sign in 10 of 11 changes over 0.1 eV. Lone atoms' binding, nearly all on metals, had a median error of 26% (0.53 eV; always guessing the measured median gives 15%), too strong in 21 of 26, with the right sign in 48 of 62 changes over 0.1 eV. Whether the flat cluster of six is the lower gave the observed wetting in 50 of 59 pairs, and wrongly said 'wets' in 9 and 'does not wet' in 0, while guessing that metals alone are wetted gets 50. No nitride, silica or passivated face was among these. A search of twice the effort from another seed, on 25 random pairs of this sort, ended over 0.1 eV lower for 8 of 129 structures and as much higher for 1 (by at most 1.2 eV, or 11% of that one's binding against free atoms). It found 6 forms that the first hadn't, and missed 3. With a denser mesh (and a metal one layer thicker) or a wider sheet, the binding per atom of 12 clusters of four against free atoms moved by at most 0.09 eV (2%). Heaped less flat moved by at most 0.11 eV (10% of its mean size), but for one case whose new search missed the lowest heap, by 2.0 eV.", "doubts": ["Some of these results are doubtful; see the notes after them."], "energies_eV": {"heaped less flat, for the whole cluster (positive if flat is lower)": {"r²SCAN+rVV10": 0.02, "PBEsol": 0.02, "HSE06+D3(BJ)": 0.08}, "binding per atom, against lone adatoms": {"r²SCAN+rVV10": 0.31, "PBEsol": 0.29, "rev-vdW-DF2": 0.17, "HSE06+D3(BJ)": 0.29}, "binding of the last atom, against a lone adatom": {"r²SCAN+rVV10": 0.38, "PBEsol": 0.02, "rev-vdW-DF2": -0.12}, "energy per atom over the bulk metal": {"r²SCAN+rVV10": 0.52, "PBEsol": 0.58, "rev-vdW-DF2": 0.44}, "binding per atom, against free atoms": {"r²SCAN+rVV10": 1.3, "PBEsol": 1.14, "rev-vdW-DF2": 0.93, "HSE06+D3(BJ)": 1.27}, "binding against two clusters, of 4 and 2 atoms": {"r²SCAN+rVV10": 0.64, "PBEsol": 0.57, "rev-vdW-DF2": 0.41, "HSE06+D3(BJ)": 0.8}, "binding against two clusters, of 3 and 3 atoms": {"r²SCAN+rVV10": 0.24, "PBEsol": 0.1, "rev-vdW-DF2": 0.07}}, "agreement_on_the_sign": {"heaped less flat, for the whole cluster (positive if flat is lower)": "too close to tell, as a value is within 0.05 eV of zero", "binding per atom, against lone adatoms": "all 4 methods agree"}, "changes_of_form": ["In rev-vdW-DF2 the heaped cluster became flat."], "structures_in_r²SCAN+rVV10": {"surface_cell_ang": [[11.87, 0.0], [-4.94, 11.03]], "flat": {"shape": "planar", "raised_atoms": 0, "distances_between_neighbours_ang": [2.91, 2.93, 2.97, 2.97, 2.98, 2.99, 3.12, 3.28, 3.28], "each_atom's_nearest_in_the_slab_ang": ["O 2.87", "O 2.13", "O 2.09", "O 1.94", "O 1.94", "O 1.94"], "heights_over_the_clean_slab's_highest_atom_but_H_ang": [1.58, 1.64, 1.37, 1.9, 1.47, 1.38], "largest_move_of_a_slab_atom_but_H_ang": 0.23, "atoms'_Hirshfeld_moments_muB": [0.0, -0.2, 0.0, 0.1, -0.2, 0.0], "moment_of_the_cell_muB": 0.0, "highest_filled_and_lowest_empty_level_on_the_mesh_from_the_vacuum_eV": [-3.62, -2.96], "binding_within_the_cluster_lifted_off_and_frozen_eV": 2.01, "binding_of_that_frozen_cluster_to_the_slab_eV": 5.79, "distance_to_its_periodic_image_ang": 6.7, "atoms_from_its_middle_ang": ["Mg 1.82 -0.14 0.02", "Mg -0.99 -1.51 0.08", "Mg -0.86 1.75 -0.19", "Mg 1.89 2.75 0.35", "Mg -3.41 0.20 -0.08", "Mg 1.55 -3.05 -0.18"], "nearest_slab_atoms_ang": ["O 2.03 3.01 -1.57", "O 1.32 -4.42 -1.54", "O -4.37 -0.69 -1.53", "O -0.68 1.90 -2.26", "O -1.53 -1.71 -1.97", "O 0.92 -1.95 -2.62", "O 1.76 0.45 -2.78", "Hf -0.36 -3.59 -2.47", "Hf -0.23 -0.13 -2.70", "O -4.66 1.78 -2.60", "Hf 0.35 3.89 -2.43", "Hf 2.91 -1.36 -2.88", "Hf -2.71 2.33 -2.90"]}, "heaped": {"shape": "three-dimensional", "raised_atoms": 1, "distances_between_neighbours_ang": [2.87, 2.93, 2.94, 2.99, 3.03, 3.04, 3.1, 3.11, 3.11], "each_atom's_nearest_in_the_slab_ang": ["O 1.97", "O 1.93", "O 3.60", "O 2.21", "O 1.97, O 2.16", "Hf 3.30"], "heights_over_the_clean_slab's_highest_atom_but_H_ang": [1.13, 1.71, 2.48, 1.39, 1.12, 1.88], "largest_move_of_a_slab_atom_but_H_ang": 0.29, "atoms'_Hirshfeld_moments_muB": [0.1, -0.1, -0.2, 0.1, -0.1, -0.1], "moment_of_the_cell_muB": 0.0, "highest_filled_and_lowest_empty_level_on_the_mesh_from_the_vacuum_eV": [-3.64, -3.07], "binding_within_the_cluster_lifted_off_and_frozen_eV": 2.08, "binding_of_that_frozen_cluster_to_the_slab_eV": 5.7, "distance_to_its_periodic_image_ang": 6.1, "atoms_from_its_middle_ang": ["Mg 1.21 -2.79 -0.49", "Mg 1.21 2.09 0.09", "Mg -0.29 -0.44 0.86", "Mg -1.71 2.12 -0.23", "Mg -3.09 -0.52 -0.50", "Mg 2.68 -0.45 0.26"], "nearest_slab_atoms_ang": ["O 1.51 2.95 -1.61", "O 0.73 -4.37 -1.57", "O -4.72 -0.71 -1.60", "O -2.08 -1.69 -2.00", "O -1.12 1.92 -2.35", "O 0.46 -1.91 -2.49", "Hf -3.78 -1.59 -3.23", "Hf -0.86 -3.55 -2.59", "Hf -3.17 2.37 -2.96", "Hf 2.48 -1.31 -2.92", "O -2.77 0.36 -3.54", "Hf -0.13 3.89 -2.49", "Hf -0.69 -0.09 -2.74"]}}, "states_in_HSE06+D3(BJ)": {"flat": {"moment_of_the_cell_muB": 0.0, "highest_filled_and_lowest_empty_level_on_the_mesh_from_the_vacuum_eV": [-3.66, -2.82]}, "heaped": {"moment_of_the_cell_muB": 0.0, "highest_filled_and_lowest_empty_level_on_the_mesh_from_the_vacuum_eV": [-3.6, -2.84]}, "clean slab": {"band_edges_from_the_vacuum_on_a_2x2_mesh_through_Gamma_eV": [-7.52, -1.91]}, "D3's_part_of_heaped_less_flat_which_can_jump_with_coordination_eV": 0.01}, "lone_adatom": {"binding_against_the_free_atom_eV": {"r²SCAN+rVV10": 0.99, "PBEsol": 0.85, "rev-vdW-DF2": 0.77, "HSE06+D3(BJ)": 0.98}, "in_r²SCAN+rVV10": {"each_atom's_nearest_in_the_slab_ang": ["O 1.98"], "heights_over_the_clean_slab's_highest_atom_but_H_ang": [1.23], "largest_move_of_a_slab_atom_but_H_ang": 0.27, "bader_charge_e": 0.5, "atoms'_Hirshfeld_moments_muB": [0.0], "moment_of_the_cell_muB": 0.0, "highest_filled_and_lowest_empty_level_on_the_mesh_from_the_vacuum_eV": [-4.23, -2.4]}}, "free_atom's_unpaired_electrons": {"r²SCAN+rVV10": 0.0, "PBEsol": 0.0, "rev-vdW-DF2": 0.0, "HSE06+D3(BJ)": 0.0}, "bulk_metal_cohesive_energy_eV": {"r²SCAN+rVV10": 1.82, "PBEsol": 1.72, "rev-vdW-DF2": 1.37}, "clean_slab_in_r²SCAN+rVV10": {"band_edges_from_the_vacuum_on_a_2x2_mesh_through_Gamma_eV": [-6.84, -2.35]}, "other_runs": "Those of the lone adatom, the clean slab and the other references are in this pair's record of two atoms, and each smaller cluster's in its own.", "notes_on_the_results": {"doubts": ["With 6 Mg a learned potential gave a lower structure that came too near its periodic image, such as an endless chain, so a larger cell may hold a lower and longer shape.", "With 1 Mg a reacted structure lies lower in r²SCAN+rVV10, so the intact ones that the energies use are only metastable."]}, "run_times": ["relaxations with a learned potential, and not DFT, 5 runs (114 atoms): 1 to 35 s each on one shared H100.", "search for a cluster's structures on the learned potential PET-MAD-S v1.6.0 (114 atoms): 765 s on 8 vCPUs (Intel Xeon).", "search for a cluster's structures on the learned potential PET-OMat-S v1.0.0 (114 atoms): 740 s on 8 vCPUs (AMD EPYC).", "r²SCAN+rVV10 points of a first look at a cluster, in the DFT code, 9 runs (114 atoms): 478 to 1,633 s each on 8 vCPUs (AMD EPYC, AMD EPYC 9755, Intel Xeon).", "r²SCAN+rVV10 points of a first look at a cluster (first steps chosen on PET-MAD-S v1.6.0, corrected to them), in the DFT code, 9 runs (114 atoms): 477 to 1,723 s each on 8 vCPUs (AMD EPYC, AMD EPYC 9755, Intel Xeon).", "r²SCAN+rVV10 points of a first look at a cluster (first steps chosen on PET-OMat-S v1.0.0, corrected to them), in the DFT code, 7 runs (114 atoms): 357 to 1,008 s each on 8 vCPUs (AMD EPYC, AMD EPYC 9755, Intel Xeon).", "r²SCAN+rVV10 points that relax a cluster (first steps chosen on PET-OMat-S v1.0.0, corrected to them), in the DFT code, 3 runs (114 atoms): 585 to 3,324 s each on 8 vCPUs (AMD EPYC 9755, Intel Xeon).", "r²SCAN+rVV10 points that relax a cluster, in the DFT code, 5 runs (114 atoms): 84 to 2,419 s each on 8 vCPUs (AMD EPYC, AMD EPYC 9755, Intel Xeon).", "r²SCAN+rVV10 points that relax a cluster (first steps chosen on PET-MAD-S v1.6.0, corrected to them), in the DFT code (114 atoms): 905 s on 8 vCPUs (AMD EPYC 9755).", "r²SCAN+rVV10 points that relax a cluster, with the search for lower states (first steps chosen on PET-OMat-S v1.0.0, corrected to them), in the DFT code (114 atoms): 2,836 s on 16 vCPUs (Intel Xeon).", "r²SCAN+rVV10 points that relax a cluster, with the search for lower states, in the DFT code, 2 runs (114 atoms): 6,209 to 7,202 s each on 16 vCPUs (AMD EPYC).", "PBEsol points that relax a cluster, with the search for lower states (first steps chosen on PET-OMat-S v1.0.0, corrected to them), in the DFT code (114 atoms): 1,995 s on 16 vCPUs (Intel Xeon).", "rev-vdW-DF2 points that relax a cluster, with the search for lower states (first steps chosen on PET-OMat-S v1.0.0, corrected to them), in the DFT code (114 atoms): 939 s on 16 vCPUs (AMD EPYC).", "HSE06+D3(BJ) single point of a cluster on its slab, with the search for lower states, in the DFT code, 2 runs (114 atoms): 154 to 238 s each on one H100.", "r²SCAN+rVV10 single points of a cluster lifted off its slab, with the search for lower states, in the DFT code, 2 runs (6 atoms): 408 to 758 s each on 8 vCPUs (Intel Xeon).", "PBEsol points that relax a cluster, with the search for lower states, in the DFT code (114 atoms): 822 s on 16 vCPUs (AMD EPYC).", "rev-vdW-DF2 points that relax a cluster, with the search for lower states, in the DFT code (114 atoms): 1,732 s on 16 vCPUs (AMD EPYC)."]}